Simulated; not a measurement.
{"material": "Pm-3m ScPt(110) on Fd-3m ZnGa₂O₄(110)", "family": "metals on semiconductors and insulators", "design": {"substrate": "ZnGa2O4", "film": "ScPt", "fit": 1}, "method": "One abrupt interface between two stoichiometric slabs in vacuum, at 0 K, with the film strained to the substrate. Indices are on the axes of each space group's standard setting. Each crystal was relaxed beforehand in r²SCAN+rVV10 in VASP. The learned potential PET-MAD ranked its faces and endings, and with D3 chose the arrangement, and but for magnetic metals and some other magnets set the film's thinning and inner displacements and each slab's far face, which DFT holds as they are. r²SCAN+rVV10 in our DFT code (PAW, 480 eV, dipole correction) relaxed up to 6 Å on each side of the interface, and the same atoms of each slab alone, for up to three pairs of endings. The values are those of the pair with the highest work of separation less the cost of its two cuts, which is the potential's less what the bare slabs gain in DFT. Band edges are those of the unstrained bulk crystals in HSE06, plus any spin–orbit shift from r²SCAN in VASP, lined up by the atoms' potentials in each slab's middle, and followed to the interface along any field there.", "check_against_measurements": {"summary": "The barriers were compared with published measurements on 249 pairs, whatever face was measured and with a pair's two barriers related by its measured gap, and were 0.45 eV off for electrons and 0.53 for holes (root mean square), with the largest misses on wide gaps. Their differences between two substrates under one metal beat predicting none, though for electrons only narrowly without the gaps of over 5 eV, but those between two metals on one substrate didn't: they were 0.44 eV off against 0.38, though 70% of those measured at 0.2 eV or more had the right sign. The works were compared with those of 62 pairs, mostly from liquid drops on ceramics or glass and then raised by 28% (the median by which the solid metals' calculated surface energies exceed their liquids' measured surface tensions), and were 0.76 J/m² too high on average, most of all on nitrides, SiC and diamond, and their differences were worse than predicting none (1.04 against 0.54 J/m²). The dipole is unchecked. Where two metals' barriers were calculated to differ by 0.65 eV or more, the measured difference was typically a third of that, so a ranking of metals is the calculation's, and may not hold in real contacts. The 25 electron barriers that were calculated at 0.6 eV or less, with 1.5 eV or more for holes, were 0.5 eV too low on average. About a fifth of the library was added after this comparison: most of its magnets, ordered alloys and semimetals, every crystal of over 24 atoms, and those with Pr, Nd or a noble gas. Eleven electron barriers with those metals, seven of them Cr's, were then 0.77 eV off, or 0.43 without Cr on BN, which was 2.2 eV too low. Three more were stopped unfinished.", "properties": {"electron barrier": {"bar": "missed, with an error in a change of substrate of 0.63 eV, against a bar of 0.40 and 1.31 for predicting no change", "least_change_taken_as_resolved": "0.65 eV"}, "hole barrier": {"bar": "missed, with an error in a change of substrate of 0.80 eV, against a bar of 0.40 and 1.71 for predicting no change", "least_change_taken_as_resolved": "0.8 eV"}}, "failed": {"a barrier's change between two metals on one substrate": "an error of 0.44 eV, against a bar of 0.40 and 0.38 for predicting no change", "work of separation": "an error in a change of 1.04 J/m², against a bar of 0.45 and 0.54 for predicting no change"}}, "known_limit": "Against measurements of liquid metals on crystals with a gap, this method's works of separation did worse than predicting no change. They are those of ideal, clean faces, and can be many times the measured ones, above all on diamond, SiC and nitrides. Our DFT code often warns that a k-mesh, which is shifted off Γ, lacks the crystal's symmetry. For 107 bulk crystals with that warning, the HSE06 gaps were within 0.1 eV of VASP's. Its effect on the slabs is untested.", "warnings": ["Nothing tests how far the two crystals would react in time, or whether this interface could be grown. Other faces, endings or oxygen contents can give very different values."], "caution": "Some of these results are doubtful; see the notes after them.", "substrate": {"formula": "ZnGa2O4", "space_group": "Fd-3m", "lattice_lengths_A": [8.322, 8.322, 8.322], "face": "(110)", "cells_in_the_ending": 1, "outer_planes_before_relaxing": "GaO₂, Zn₂Ga₂O₄ at 1.6 Å, Ga₂O₄ at 3.1 Å (the cut goes through a plane of Ga₂O₄, and leaves it partly filled, with GaO₂)", "on_the_relaxed_bare_face": "each element's outermost atom lies at a depth of 0.0 Å for O, 0.4 Å for Ga and 1.4 Å for Zn", "hse06_gap_eV": 4.42, "r2scan_rvv10_gap_without_spin_orbit_coupling_eV": 3.2, "spin_orbit_coupling_included": true, "bare_ionisation_energy_eV": 8.62, "bare_electron_affinity_eV": 4.2}, "film": {"formula": "ScPt", "space_group": "Pm-3m", "lattice_lengths_A": [3.282, 3.282, 3.282], "face": "(110)", "cells_in_the_ending": 1, "outer_planes_before_relaxing": "ScPt, ScPt at 2.3 Å", "on_the_relaxed_bare_face": "each element's outermost atom lies at a depth of 0.0 Å for Sc and 0.2 Å for Pt", "note": "The lattice lengths are the unstrained crystal's, and the bare levels the strained film's.", "bare_work_function_eV": 3.7}, "fit": "3 cells of ScPt(110) on 1 of ZnGa₂O₄(110), with [1-11] along [1-10], in 49.0 Å² and 128 atoms; the film is strained by +3.5% and +3.5% in the plane and −3.0% along its normal", "values": {"electron_barrier_eV": 0.87, "hole_barrier_eV": 3.55, "work_of_separation_J_per_m2": 2.96, "shortest_distance_across_A": 1.93, "interface_dipole_eV": -1.36}, "standard_errors": {}, "definitions": {"electron_barrier_eV": "The substrate's conduction edge less the Fermi level.", "hole_barrier_eV": "The Fermi level less the substrate's valence edge.", "work_of_separation_J_per_m2": "The energy to part the interface into two relaxed slabs, with the film still strained.", "shortest_distance_across_A": "The shortest distance between an atom of the substrate and one of the film.", "interface_dipole_eV": "How far joining raises the film's levels against the substrate's, from where a common vacuum level puts them."}, "search": ["the learned potential PET-MAD, with D3's dispersion, relaxed 32 placings, and has a work of separation of 3.05 J/m² for this one", "ZnGa₂O₄ ends, before relaxing and in one cell of its face, in GaO₂, Zn₂Ga₂O₄ at 1.6 Å, Ga₂O₄ at 3.1 Å (the cut goes through a plane of Ga₂O₄, and leaves it partly filled, with GaO₂)", "ScPt ends, before relaxing and in one cell of its face, in ScPt, ScPt at 2.3 Å"], "other_endings": [], "bonding": "shortest distance across 1.93 Å (Sc–O, the film's atom first); contacts within 1.17 times their covalent radii and 0.7 Å of both atoms' shortest: Sc–O 10.2 per nm² at 1.93–2.06 Å, Pt–Ga 6.1 per nm² at 2.43–2.66 Å, Pt–Zn 2.0 per nm² at 2.78 Å", "structure": {"cell_A": [[5.885, 0.0, 0.0], [0.0, 8.322, 0.0], [0.0, 0.0, 44.8]], "symbols": "O Ga O Zn Zn Ga Ga O O O O O O Ga Ga O O Zn Zn Ga Ga O O O O O O Ga Ga O O Zn Zn Ga Ga O O O O O O Ga Ga O O Zn Zn Ga Ga O O O O O O Ga Ga O O Zn Zn Ga Ga O O O O O O Ga Ga O O Zn Zn Ga Ga O O O O O O Ga Ga O O Zn Zn Ga Ga O O O O O Ga O Sc Pt Sc Pt Sc Pt Sc Pt Sc Pt Sc Pt Sc Pt Sc Pt Sc Pt Sc Pt Sc Pt Sc Pt Sc Pt Sc Pt Sc Pt", "substrate_atoms": 98, "positions_from_the_learned_potential_A": [[2.95, 4.87, 6.82], [2.95, 3.18, 7.25], [2.94, 1.29, 7.21], [2.94, 6.18, 8.22], [5.88, 3.94, 8.83], [1.6, 0.92, 8.61], [4.28, 0.91, 8.61], [4.34, 2.92, 8.58], [4.46, 7.41, 8.53], [1.55, 2.93, 8.57], [1.43, 7.41, 8.53], [2.94, 1.16, 9.98], [0.0, 0.96, 9.71], [0.0, 7.22, 9.79], [2.94, 3.12, 10.06], [2.94, 5.07, 10.09], [0.0, 5.3, 10.1], [5.88, 2.03, 11.42], [2.94, 8.23, 11.5], [4.4, 5.24, 11.44], [1.49, 5.24, 11.44], [1.31, 7.18, 11.43], [1.58, 3.22, 11.46], [4.57, 7.18, 11.43], [4.31, 3.22, 11.46], [0.0, 5.3, 12.77], [2.94, 5.11, 12.77], [2.94, 3.12, 12.91], [0.0, 7.28, 12.91], [0.0, 0.95, 13.04], [2.94, 1.14, 13.04], [2.94, 6.24, 14.38], [0.0, 4.16, 14.38], [1.47, 1.04, 14.38], [4.41, 1.04, 14.38], [4.28, 3.03, 14.38], [4.55, 7.38, 14.38], [1.61, 3.03, 14.38], [1.34, 7.38, 14.38], [2.94, 1.14, 15.71], [0.0, 0.95, 15.71], [0.0, 7.28, 15.85], [2.94, 3.12, 15.85], [2.94, 5.11, 15.98], [0.0, 5.3, 15.98], [0.0, 2.08, 17.32], [2.94, 0.0, 17.32], [4.41, 5.2, 17.32], [1.47, 5.2, 17.32], [1.34, 7.19, 17.32], [1.61, 3.22, 17.32], [4.55, 7.19, 17.32], [4.28, 3.22, 17.32], [0.0, 5.3, 18.66], [2.94, 5.11, 18.66], [2.94, 3.12, 18.79], [0.0, 7.28, 18.79], [0.0, 0.95, 18.92], [2.94, 1.14, 18.92], [2.94, 6.24, 20.26], [0.0, 4.16, 20.26], [1.47, 1.04, 20.26], [4.41, 1.04, 20.26], [4.28, 3.03, 20.26], [4.55, 7.38, 20.26], [1.61, 3.03, 20.26], [1.34, 7.38, 20.26], [2.94, 1.14, 21.6], [0.0, 0.95, 21.6], [0.0, 7.28, 21.73], [2.94, 3.12, 21.73], [2.94, 5.11, 21.87], [0.0, 5.3, 21.87], [5.88, 2.06, 23.19], [2.95, 8.31, 23.16], [4.4, 5.21, 23.2], [1.48, 5.2, 23.18], [1.34, 7.19, 23.21], [1.58, 3.22, 23.2], [4.57, 7.2, 23.22], [4.28, 3.21, 23.23], [0.0, 5.3, 24.51], [2.93, 5.09, 24.57], [2.9, 3.06, 24.62], [0.05, 7.29, 24.65], [0.01, 0.98, 24.94], [2.88, 1.12, 24.76], [2.96, 6.2, 26.27], [5.84, 4.01, 25.9], [1.36, 1.0, 26.44], [4.3, 0.99, 26.01], [4.22, 3.0, 26.2], [4.58, 7.33, 26.1], [1.6, 2.99, 26.13], [1.31, 7.31, 26.17], [3.03, 0.84, 27.34], [2.79, 3.88, 27.37], [0.2, 4.8, 27.71], [3.23, 0.09, 37.98], [0.29, 0.09, 37.77], [5.2, 7.03, 35.75], [4.21, 1.48, 35.78], [3.24, 0.09, 33.53], [0.3, 0.09, 33.53], [5.18, 6.97, 31.09], [4.34, 1.45, 31.35], [3.17, 0.16, 29.11], [0.14, 0.75, 28.98], [5.2, 2.87, 37.98], [2.25, 2.87, 37.77], [1.28, 1.48, 35.75], [0.29, 4.25, 35.78], [5.2, 2.86, 33.53], [2.26, 2.86, 33.53], [1.25, 1.44, 31.37], [0.27, 4.24, 31.49], [5.52, 3.47, 29.01], [2.6, 2.77, 29.52], [1.27, 5.64, 37.98], [4.22, 5.64, 37.77], [3.24, 4.25, 35.75], [2.25, 7.02, 35.78], [1.28, 5.64, 33.53], [4.22, 5.64, 33.53], [3.23, 4.34, 31.35], [2.08, 7.02, 31.33], [5.83, 6.74, 27.61], [3.28, 5.81, 29.05]], "relaxed_positions_A": [[2.95, 4.87, 6.82], [2.95, 3.18, 7.25], [2.94, 1.29, 7.21], [2.94, 6.18, 8.22], [5.88, 3.94, 8.83], [1.6, 0.92, 8.61], [4.28, 0.91, 8.61], [4.34, 2.92, 8.58], [4.46, 7.41, 8.53], [1.55, 2.93, 8.57], [1.43, 7.41, 8.53], [2.94, 1.16, 9.98], [0.0, 0.96, 9.71], [0.0, 7.22, 9.79], [2.94, 3.12, 10.06], [2.94, 5.07, 10.09], [0.0, 5.3, 10.1], [5.88, 2.03, 11.42], [2.94, 8.23, 11.5], [4.4, 5.24, 11.44], [1.49, 5.24, 11.44], [1.31, 7.18, 11.43], [1.58, 3.22, 11.46], [4.57, 7.18, 11.43], [4.31, 3.22, 11.46], [0.0, 5.3, 12.77], [2.94, 5.11, 12.77], [2.94, 3.12, 12.91], [0.0, 7.28, 12.91], [0.0, 0.95, 13.04], [2.94, 1.14, 13.04], [2.94, 6.24, 14.38], [0.0, 4.16, 14.38], [1.47, 1.04, 14.38], [4.41, 1.04, 14.38], [4.28, 3.03, 14.38], [4.55, 7.38, 14.38], [1.61, 3.03, 14.38], [1.34, 7.38, 14.38], [2.94, 1.14, 15.71], [0.0, 0.95, 15.71], [0.0, 7.28, 15.85], [2.94, 3.12, 15.85], [2.94, 5.11, 15.98], [0.0, 5.3, 15.98], [0.0, 2.08, 17.32], [2.94, 0.0, 17.32], [4.41, 5.2, 17.32], [1.47, 5.2, 17.32], [1.34, 7.19, 17.32], [1.61, 3.22, 17.32], [4.55, 7.19, 17.32], [4.28, 3.22, 17.32], [0.0, 5.3, 18.66], [2.94, 5.11, 18.66], [2.94, 3.12, 18.79], [0.0, 7.28, 18.79], [0.0, 0.95, 18.92], [2.94, 1.14, 18.92], [2.94, 6.24, 20.26], [0.0, 4.16, 20.26], [1.47, 1.04, 20.26], [4.41, 1.04, 20.26], [4.28, 3.03, 20.26], [4.55, 7.38, 20.26], [1.61, 3.03, 20.26], [1.34, 7.38, 20.26], [2.94, 1.14, 21.6], [0.0, 0.95, 21.6], [0.0, 7.28, 21.73], [2.94, 3.12, 21.73], [2.94, 5.11, 21.87], [0.0, 5.3, 21.87], [5.87, 2.04, 23.24], [2.95, 8.28, 23.16], [4.4, 5.21, 23.22], [1.47, 5.2, 23.19], [1.34, 7.19, 23.2], [1.57, 3.21, 23.18], [4.58, 7.19, 23.21], [4.28, 3.22, 23.2], [-0.0, 5.29, 24.52], [2.92, 5.08, 24.56], [2.88, 3.04, 24.62], [0.06, 7.31, 24.67], [0.0, 0.97, 24.98], [2.93, 1.14, 24.66], [2.91, 6.2, 26.31], [5.85, 4.0, 25.92], [1.21, 1.04, 26.67], [4.23, 0.97, 25.96], [4.21, 3.0, 26.15], [4.53, 7.33, 26.07], [1.6, 2.97, 26.15], [1.26, 7.29, 26.21], [2.98, 0.83, 27.33], [2.85, 3.84, 27.37], [0.18, 4.8, 27.72], [3.31, 0.04, 38.01], [0.36, 0.04, 37.81], [5.27, 6.97, 35.79], [4.29, 1.42, 35.82], [3.31, 0.03, 33.56], [0.37, 0.03, 33.56], [5.26, 6.94, 31.13], [4.38, 1.33, 31.43], [3.09, 0.05, 29.09], [0.06, 0.74, 29.05], [5.27, 2.81, 38.01], [2.33, 2.81, 37.81], [1.35, 1.42, 35.79], [0.36, 4.19, 35.82], [5.27, 2.81, 33.56], [2.33, 2.81, 33.56], [1.31, 1.43, 31.37], [0.34, 4.22, 31.55], [5.66, 3.48, 29.08], [2.9, 2.69, 29.51], [1.34, 5.59, 38.01], [4.29, 5.59, 37.81], [3.31, 4.2, 35.79], [2.32, 6.97, 35.82], [1.35, 5.58, 33.56], [4.29, 5.58, 33.56], [3.28, 4.29, 31.38], [2.21, 6.98, 31.4], [5.74, 6.72, 27.61], [3.25, 5.74, 29.03]], "largest_force_eV_per_A": 0.061}, "notes_on_the_results": {"warnings": ["ZnGa₂O₄'s bare levels, and so the dipole, are those of its partly filled plane, and may be far from a real surface's. So may the line-up, where the crystals hardly bond.", "The joined cell has rearranged, moving an atom of O in ZnGa₂O₄ by 2.8 Å and an atom of Sc in ScPt by 2.4 Å, and another search could end elsewhere.", "The crystals have begun to react or mix, and the values include that. These atoms have lost at least half of their shortest bonds to their own crystal, and are bonded to the other: 1 Ga of ZnGa₂O₄ (from O to Pt), 1 O of ZnGa₂O₄ (from Ga to Sc) and 1 Sc of ScPt (from Pt to O)."]}, "run_times": ["structure search with the learned potential PET-MAD and D3 (128 atoms): 608 s on 16 vCPUs (AMD EPYC).", "r²SCAN+rVV10 potentials and edges of a bulk crystal in our DFT code (14 atoms): 4 s on 16 vCPUs (AMD EPYC).", "HSE06 band edges of a bulk crystal in our DFT code (14 atoms): 18 s on 16 vCPUs (Intel Xeon).", "r²SCAN+rVV10 relaxation of a slab in our DFT code, 3 runs (30 to 128 atoms): 29 to 586 s each on 16 vCPUs (AMD EPYC).", "r²SCAN+rVV10 single point of a slab in our DFT code, 3 runs (30 to 128 atoms): 35 to 248 s each on 16 vCPUs (AMD EPYC)."]}